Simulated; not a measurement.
{"property": "structure and energy of a dislocation's core", "host": "InN", "host_structure": "wurtzite", "dislocation": "threading screw (c-type) dislocation", "burgers_vector": "[0001], 5.72 Å long", "line": "[0001]", "form": "double 6 ring, with its middle columns unbonded (rings as seen along the line)", "series": "The threading screw (c-type) dislocation by host and by form, and the dislocations of InN.", "cell": "A periodic cell of 336 atoms, 5.7 Å long along the line, has two straight dislocations of opposite sign. Each lies 21 Å from the nearest other, and the cell was strained to cancel its mean stress, except along the line.", "method": "Plane-wave PAW DFT, at 0 K, with no vibrations or spin–orbit coupling. Every run has a cutoff of 330 eV (the middle of its fade, and below the program's default for many elements) and Gaussian smearing of 0.01 eV. r²SCAN relaxed the structures, at its own lattice. The values in HSE06 and LAK are single points on those, scaled for LAK to its own volume. Each supercell's energy follows the DFT code's search for lower electronic states, magnetic ones included. Forces are under 0.005 eV/Å on a 1×1×2 k-mesh that is shifted by a quarter step. The final energies and bands are on Γ-centred meshes, of 1×1×8 in r²SCAN and LAK, and 1×1×4 in HSE06.", "search": "Classical potentials, fitted to other crystals of this sort or to this one, relaxed 2378 starts from elasticity, some after heating. DFT relaxed 4 of their low or well-known forms. The learned potential PET-MAD then relaxed 480 random leaps from the lowest, and DFT relaxed 5 of its other forms. Only neutral, stoichiometric cells of this period were tried.", "definition": "Energies are for each Å of one dislocation, as the mean of the two. The excess is over the same atoms in the perfect crystal, and depends on this cell. The core's energy is that less the array's anisotropic elastic energy, such that a lone dipole of width d along x has 2 E_core + 2 K ln(d/b). So it depends on the choice of b as the core's radius. The excess volume is the cell's over the crystal's for the same atoms, at the crystal's length along the line. Forms are compared by the core's energy, with r²SCAN's elastic energies in every method.", "known_errors": "This kind of calculation missed its check against measurements. Only 4 of 11 HSE06 level depths were within a factor of 1.5 (median error 61%), and those of partials in CdTe, ZnSe and GaN, which charge each other in these cells, were 680–850% too deep. r²SCAN matched 9 of 11 imaged forms, no better than guessing, missing AlN's edge and GaN's mixed core. Two spacings in CdTe were 1% and 11% too wide. Energies and bond lengths are unchecked. For the lowest forms of 12 partials and Lomer dislocations, a cell with 1.8 times the atoms changed the core's energy by 0.005 eV/Å (2%) on average, and the array's HSE06 gap by 0.05 eV (5%). Split and metallic cores can change several times as much. In 19 random cases, twice as many leaps from another seed found a lower form twice, by up to 0.015 eV/Å (4%), and once missed the first search's, by 0.07 eV/Å (12%). In 58 tests of r²SCAN, PBEsol and RPBE on small cells, these settings gave forces within 0.5% of those at 600 eV with the default cores.", "doubts": ["Some of these results are doubtful; see the notes after them."], "excess_energy_eV_per_ang": {"r²SCAN": 2.695, "HSE06": 2.848, "LAK": 2.785}, "agreement": "They span 0.153 eV/Å, or 6% of their mean size.", "in_r²SCAN": {"core_energy_eV_per_ang": 2.114, "elastic_energy_eV_per_ang": 0.581, "prefactor_K_eV_per_ang": 0.824, "excess_volume_ang3_per_ang": -0.6, "crystal": {"lattice_ang": {"a": 3.548, "c": 5.722}, "stiffness_GPa": {"C11": 223, "C12": 110, "C13": 91, "C33": 228, "C44": 51}}}, "forms": {"energy_over_r²SCAN's_lowest_form_eV_per_ang": {"a bonding that the learned potential proposed, split or spread over 7 Å": {"r²SCAN": 0.0, "HSE06": 0.0, "LAK": 0.0}, "another bonding, which relaxed from the start 'double 6 ring, with bonds between like atoms', split or spread over 7 Å (rings as seen along the line)": {"r²SCAN": 0.03, "HSE06": 0.043, "LAK": 0.03}, "another bonding, which relaxed from the start 'double 6 ring, with its middle columns unbonded', split or spread over 7 Å (rings as seen along the line)": {"r²SCAN": 0.031, "HSE06": 0.045, "LAK": 0.03}, "double 6 ring, with its middle columns unbonded (rings as seen along the line)": {"r²SCAN": 0.43, "HSE06": 0.469, "LAK": 0.414}}, "agreement": "No method puts another form more than 0.005 eV/Å below r²SCAN's lowest.", "starts_that_gave_no_form_of_their_own": {"single 6 ring": "It became like the form: double 6 ring, with its middle columns unbonded (rings as seen along the line)."}}, "Kohn_Sham_levels": {"about": "In eV above the perfect crystal's valence edge, as the potential at the atoms farthest from the cores places it, and at the mesh's k-points. They include the shifts from the array's strain. Where has_gap is false, bands overlap or are partly filled. bands has up to four filled and four empty ones that reach into the gap (in a magnetic cell each is one spin's), each as its lowest and highest level, its filling, and at its end nearest mid-gap its shares within 2.3 bonds of each core (where an even spread gives 0.07).", "r²SCAN": {"crystal's_gap": 0.08, "highest_filled_level": 0.72, "lowest_empty_level": 0.76, "has_gap": false}, "HSE06": {"crystal's_gap": 0.68, "highest_filled_level": 0.82, "lowest_empty_level": 1.0, "has_gap": false, "sum_of_the_moments'_sizes_muB": 0.52, "bands": [[0.4, 0.46, 1.0, 0.12, 0.12], [0.41, 0.63, 1.0, 0.15, 0.73], [0.48, 0.78, 1.0, 0.0, 0.91], [0.64, 2.62, 0.25, 0.72, 0.13], [0.77, 1.0, 0.75, 0.02, 0.89]]}, "LAK": {"crystal's_gap": 0.23, "highest_filled_level": 0.74, "lowest_empty_level": 0.86, "has_gap": true, "sum_of_the_moments'_sizes_muB": 0.49}}, "structure_in_r²SCAN": {"about": "z is along the line, and y normal to {1-100}. The atoms nearest to a core are given as element, x, y and z in Å from its middle, and Löwdin charge in e (less the cell's mean). Atoms count as bonded within 1.2 times the crystal's bond, and like ones that share no unlike neighbour within 1.22 times their covalent radii's sum and 1.4 bonds (1.5 if both lack a neighbour).", "cell_ang": [[19.52, -21.5, 2.8], [23.0, 21.5, -3.07], [0.0, 0.0, 5.72]], "one of the two cores": {"period_ang": 5.72, "in_5.72_ang_of_line": {"rings_of_3_4_5_or_7_atoms": {}, "atoms_without_their_four_usual_neighbours": {"In bonded to 3 N": 2, "N bonded to 3 In": 2}}, "shortest_and_longest_bonds_ang": {"In–N": [2.04, 2.4]}, "least_and_greatest_bond_angle_deg": [75, 136], "least_and_greatest_Voronoi_volume_percent_over_the_crystal's": [-3.4, 9.8], "atoms": ["In -1.47 0.65 2.35 0.85", "N 0.06 1.68 1.00 -0.80", "N -1.75 0.68 4.46 -0.84", "In -0.26 2.06 4.69 0.79", "N -1.36 -1.58 2.98 -0.82", "In 2.03 0.63 0.18 0.84", "N 2.23 0.62 2.26 -0.86", "In 0.32 -2.37 4.37 0.85", "In -1.44 -1.94 0.93 0.81", "N 2.13 -1.22 4.53 -0.83", "In 2.14 -1.44 2.31 0.85", "N 0.58 -2.53 0.85 -0.83", "N -3.32 1.61 1.76 -0.87", "In 0.29 3.74 1.58 0.89", "In -3.36 1.74 5.32 0.87", "N 0.13 3.86 3.74 -0.87", "In -3.25 -2.36 3.59 0.90", "N -3.23 -2.53 0.03 -0.86"]}}, "notes_on_the_results": {"doubts": ["In r²SCAN this cell has little or no gap, so its energy and structure may depend on the few k-points along the line, and a hybrid's gap or moments there can be false."]}, "run_times": ["r²SCAN relaxations of a clean dipole's atoms and cell, in the DFT code, 6 runs (336 atoms): 1,247 to 2,267 s each on 16 vCPUs (AMD EPYC).", "r²SCAN single point of a clean dipole, with a search for lower electronic states, in the DFT code (336 atoms): 98 s on one H200.", "HSE06 single point of a clean dipole, with a search for lower electronic states, in the DFT code (336 atoms): 161 s on one H100.", "LAK single point of a clean dipole, with a search for lower electronic states, in the DFT code (336 atoms): 137 s on one H100.", "a search for other forms of the cores, with the learned potential PET-MAD, 3 runs (336 atoms): 500 to 1,368 s each on 16 vCPUs (AMD EPYC, Intel Xeon).", "r²SCAN single point of the perfect supercell, with a search for lower electronic states, in the DFT code (336 atoms): 31 s on one H200.", "HSE06 single point of the perfect supercell, with a search for lower electronic states, in the DFT code (336 atoms): 42 s on one H200.", "LAK single point of the perfect supercell, with a search for lower electronic states, in the DFT code (336 atoms): 34 s on one H200."]}